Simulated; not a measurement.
{"material": "P6₃mc AlN(10-10) on P6₃/m Si₃N₄(11-20)", "family": "junctions of semiconductors and insulators", "design": {"substrate": "Si3N4", "film": "AlN", "fit": 1}, "method": "One abrupt interface between two stoichiometric slabs in vacuum, at 0 K, with the film strained to the substrate. Indices are on the axes of each space group's standard setting. Each crystal was relaxed beforehand in r²SCAN+rVV10 in VASP. The learned potential PET-MAD ranked its faces and endings, and with D3 chose the arrangement, and but for magnetic metals and some other magnets set the film's thinning and inner displacements and each slab's far face, which DFT holds as they are. r²SCAN+rVV10 in our DFT code (PAW, 480 eV, dipole correction) relaxed up to 6 Å on each side of the interface, and the same atoms of each slab alone, for up to three pairs of endings. The values are those of the pair with the highest work of separation less the cost of its two cuts, which is the potential's less what the bare slabs gain in DFT. Band edges are those of the unstrained bulk crystals in HSE06, plus any spin–orbit shift from r²SCAN in VASP, lined up by the atoms' potentials in each slab's middle, and followed to the interface along any field there.", "check_against_measurements": {"summary": "The valence offsets were compared with published measurements on 103 pairs, whatever face was measured, and the conduction offsets on 40, many of them derived from measured gaps. They were 0.91 and 0.93 eV off (root mean square). Half of the valence offsets were within 0.38 eV, but 19 missed by over 1 eV, and the worst by 3.9 eV. Sorted afterwards, those with a face that is said to be made neutral by a partly filled plane, or with a warning of a field, did no better than predicting no change, and those with a gap of over 6 eV were about 1.2 eV off. The work and the dipole are unchecked. About a fifth of the library was added after this comparison: most of its magnets, ordered alloys and semimetals, every crystal of over 24 atoms, and those with Pr, Nd or a noble gas.", "properties": {"valence offset": {"bar": "missed, with a mean error in a change of 0.92 eV, against a bar of 0.35 and 1.76 for predicting no change", "least_change_taken_as_resolved": "0.95 eV"}, "conduction offset": {"bar": "missed, with a mean error in a change of 0.70 eV, against a bar of 0.35 and 1.42 for predicting no change", "least_change_taken_as_resolved": "0.95 eV"}}}, "warnings": ["Nothing tests how far the two crystals would react in time, or whether this interface could be grown. Other faces, endings or oxygen contents can give very different values."], "caution": "Some of these results are doubtful; see the notes after them.", "substrate": {"formula": "Si3N4", "space_group": "P6_3/m", "lattice_lengths_A": [7.597, 7.597, 2.903], "face": "(11-20)", "cells_in_the_ending": 1, "outer_planes_before_relaxing": "N, Si₂N at 1.0 Å, N at 1.4 Å, SiN₂ at 2.4 Å (the cut goes through a plane of Si₂N₂, and leaves it partly filled, with N)", "on_the_relaxed_bare_face": "each element's outermost atom lies at a depth of 0.0 Å for N and 0.6 Å for Si", "hse06_gap_eV": 5.79, "r2scan_rvv10_gap_without_spin_orbit_coupling_eV": 4.97, "spin_orbit_coupling_included": false, "bare_ionisation_energy_eV": 10.05, "bare_electron_affinity_eV": 4.26}, "film": {"formula": "AlN", "space_group": "P6_3mc", "lattice_lengths_A": [3.102, 3.102, 4.972], "face": "(10-10)", "cells_in_the_ending": 1, "outer_planes_before_relaxing": "AlN, AlN at 0.9 Å, AlN at 2.7 Å", "on_the_relaxed_bare_face": "each element's outermost atom lies at a depth of 0.0 Å for N and 0.2 Å for Al", "note": "The lattice lengths are the unstrained crystal's, and the bare levels the strained film's.", "hse06_gap_eV": 5.64, "r2scan_rvv10_gap_without_spin_orbit_coupling_eV": 4.88, "spin_orbit_coupling_included": false, "bare_ionisation_energy_eV": 6.81, "bare_electron_affinity_eV": 1.17}, "fit": "5 cells of AlN(10-10) on 2 of Si₃N₄(11-20), with [1-21-3] along [0001], in 76.4 Å² and 280 atoms; the film is strained by +1.8% and −2.7% in the plane and +0.3% along its normal", "values": {"valence_offset_eV": 0.49, "conduction_offset_eV": 0.34, "work_of_separation_J_per_m2": 1.93, "shortest_distance_across_A": 1.54, "interface_dipole_eV": -2.75, "alignment": "staggered (type II), with the lower conduction edge in Si₃N₄ and the higher valence edge in AlN"}, "standard_errors": {}, "definitions": {"valence_offset_eV": "The film's valence edge less the substrate's.", "conduction_offset_eV": "The film's conduction edge less the substrate's.", "work_of_separation_J_per_m2": "The energy to part the interface into two relaxed slabs, with the film still strained.", "shortest_distance_across_A": "The shortest distance between an atom of the substrate and one of the film.", "interface_dipole_eV": "How far joining raises the film's levels against the substrate's, from where a common vacuum level puts them."}, "search": ["the learned potential PET-MAD, with D3's dispersion, relaxed 32 placings of 2 pairs of endings, and has a work of separation of 2.00 J/m² for this one", "Si₃N₄ ends, before relaxing and in one cell of its face, in N, Si₂N at 1.0 Å, N at 1.4 Å, SiN₂ at 2.4 Å (the cut goes through a plane of Si₂N₂, and leaves it partly filled, with N)", "AlN ends, before relaxing and in one cell of its face, in AlN, AlN at 0.9 Å, AlN at 2.7 Å"], "other_endings": ["in the same DFT with Si₃N₄ ending in Si₂N, N at 1.1 Å, N at 1.4 Å, SiN₂ at 2.3 Å (the cut goes through a plane of Si₂N₂, and leaves it partly filled, with Si₂N), which ranks 0.51 J/m² behind: valence offset −0.99 eV, conduction offset −1.14 eV, dipole −0.83 eV and work of separation 1.90 J/m², with a bare ionisation energy of 6.65 eV for Si₃N₄ and N–Si nearest across (its joined cell's furthest atom, of Si, moved 1.11 Å; less sure, for a field in a slab, next to no gap in the joined cell, states deep in a bare slab's gap and a rearranged bare slab)"], "bonding": "shortest distance across 1.54 Å (N–N, the film's atom first); contacts within 1.17 times their covalent radii and 0.7 Å of both atoms' shortest: N–N 1.3 per nm² at 1.54 Å, N–Si 2.6 per nm² at 1.71–1.85 Å, Al–N 5.2 per nm² at 1.81–2.14 Å", "structure": {"cell_A": [[-5.805, 0.0, 0.0], [-2.903, -13.159, 0.0], [0.0, 0.0, 51.2]], "symbols": "N Si N Si N Si N N Si N N Si N Si Si N Si N N Si N N Si N N Si N Si Si N Si N N Si N N Si N N Si N Si Si N Si N N Si N N Si N N Si N Si Si N Si N N Si N N Si N Si N Si N N Si N Si N Si N N Si N N Si N Si Si N Si N N Si N N Si N N Si N Si Si N Si N N Si N N Si N N Si N Si Si N Si N N Si N N Si N N Si N Si Si N Si N N Si N N Si N Si N Si N Al N Al N Al N Al N Al N Al N Al N Al N Al N Al N Al N Al N Al N Al N Al N Al N Al N Al N Al N Al N Al N Al N Al N Al N Al N Al N Al N Al N Al N Al N Al N Al N Al N Al N Al N Al N Al N Al N Al N Al N Al N Al N Al N Al N Al N Al N Al N Al N Al N Al N Al N Al N Al N Al N Al N Al N Al N Al N Al N Al N Al N Al N Al N Al N Al N Al N Al N Al N Al N Al N", "substrate_atoms": 140, "positions_from_the_learned_potential_A": [[-3.63, -4.47, 6.65], [-5.08, -4.86, 7.23], [-5.08, -6.8, 7.51], [-3.63, -7.54, 7.93], [-5.08, -10.96, 7.95], [-3.63, -10.64, 8.63], [-3.63, -8.8, 8.99], [-5.08, -4.52, 9.07], [-5.08, -3.11, 9.92], [-3.63, -2.22, 10.12], [-3.63, -11.15, 10.38], [-5.08, -5.6, 10.37], [-3.63, -6.5, 10.49], [-3.63, -8.28, 10.59], [-5.08, -11.58, 11.18], [-5.08, -0.18, 11.4], [-3.63, -1.07, 11.47], [-5.08, -8.62, 11.44], [-5.08, -4.29, 11.66], [-3.63, -3.87, 12.62], [-3.63, -2.19, 12.81], [-5.08, -10.97, 12.81], [-5.08, -9.25, 13.03], [-3.63, -8.75, 13.83], [-3.63, -4.61, 14.18], [-5.08, -12.01, 14.19], [-3.63, -12.96, 14.22], [-3.63, -1.52, 14.4], [-5.08, -5.06, 15.02], [-5.08, -6.78, 15.2], [-3.63, -7.73, 15.23], [-5.08, -1.97, 15.24], [-5.08, -10.99, 15.59], [-3.63, -10.49, 16.39], [-3.63, -8.77, 16.61], [-5.08, -4.39, 16.61], [-5.08, -2.67, 16.82], [-3.63, -2.17, 17.63], [-3.63, -11.19, 17.98], [-5.08, -5.43, 17.99], [-3.63, -6.38, 18.02], [-3.63, -8.1, 18.2], [-5.08, -11.64, 18.82], [-5.08, -0.2, 19.0], [-3.63, -1.15, 19.03], [-5.08, -8.55, 19.04], [-5.08, -4.41, 19.39], [-3.63, -3.91, 20.19], [-3.64, -2.19, 20.44], [-5.09, -11.0, 20.41], [-5.09, -9.3, 20.57], [-3.61, -8.89, 21.49], [-3.62, -4.52, 21.79], [-5.1, -12.12, 21.74], [-3.65, -13.02, 21.83], [-3.67, -1.61, 22.09], [-5.05, -4.9, 22.69], [-5.04, -6.65, 22.59], [-3.59, -7.51, 22.68], [-5.15, -2.02, 22.94], [-5.08, -10.95, 23.06], [-3.62, -10.07, 23.09], [-3.54, -8.65, 23.91], [-4.96, -4.42, 24.32], [-5.16, -2.66, 24.62], [-3.79, -2.03, 25.4], [-4.88, -5.48, 25.72], [-3.3, -6.57, 25.71], [-3.46, -8.39, 25.56], [-4.85, -8.93, 26.23], [-6.53, -4.47, 6.65], [-2.18, -4.86, 7.23], [-2.18, -6.8, 7.51], [-6.53, -7.54, 7.93], [-7.98, -10.96, 7.95], [-6.53, -10.64, 8.63], [-6.53, -8.8, 8.99], [-2.18, -4.52, 9.07], [-2.18, -3.11, 9.92], [-0.72, -2.22, 10.12], [-6.53, -11.15, 10.38], [-2.18, -5.6, 10.37], [-6.53, -6.5, 10.49], [-6.53, -8.28, 10.59], [-7.98, -11.58, 11.18], [-2.18, -0.18, 11.4], [-0.73, -1.07, 11.47], [-2.18, -8.62, 11.44], [-2.18, -4.29, 11.66], [-6.53, -3.87, 12.62], [-0.73, -2.19, 12.81], [-7.98, -10.97, 12.81], [-2.18, -9.25, 13.03], [-6.53, -8.75, 13.83], [-6.53, -4.61, 14.18], [-7.98, -12.01, 14.19], [-6.53, -12.96, 14.22], [-0.73, -1.52, 14.4], [-2.18, -5.06, 15.02], [-2.18, -6.78, 15.2], [-6.53, -7.73, 15.23], [-2.18, -1.97, 15.24], [-7.98, -10.99, 15.59], [-6.53, -10.49, 16.39], [-6.53, -8.77, 16.61], [-2.18, -4.39, 16.61], [-2.18, -2.67, 16.82], [-0.73, -2.17, 17.63], [-6.53, -11.19, 17.98], [-2.18, -5.43, 17.99], [-6.53, -6.38, 18.02], [-6.53, -8.1, 18.2], [-7.98, -11.64, 18.82], [-2.18, -0.2, 19.0], [-0.73, -1.15, 19.03], [-2.18, -8.55, 19.04], [-2.18, -4.41, 19.39], [-6.53, -3.91, 20.19], [-0.75, -2.19, 20.43], [-7.98, -11.01, 20.41], [-2.15, -9.32, 20.56], [-6.54, -8.87, 21.56], [-6.5, -4.49, 21.82], [-7.99, -12.13, 21.73], [-6.55, -13.02, 21.85], [-0.78, -1.61, 22.07], [-2.16, -4.74, 22.61], [-2.12, -6.57, 22.95], [-6.46, -7.56, 22.88], [-2.22, -2.0, 22.97], [-7.98, -10.97, 23.06], [-6.54, -10.07, 23.26], [-6.51, -8.68, 24.14], [-2.23, -4.34, 24.26], [-2.28, -2.58, 24.72], [-0.79, -2.5, 25.53], [-1.98, -5.88, 24.84], [-6.3, -6.48, 25.37], [-6.39, -8.22, 26.02], [-2.11, -9.29, 26.21], [-3.3, -3.86, 44.35], [-1.82, -4.81, 44.55], [-6.31, -3.78, 43.78], [-4.73, -4.81, 43.71], [-2.51, -2.49, 41.86], [-0.94, -3.5, 41.9], [-5.43, -2.48, 41.02], [-3.85, -3.5, 41.02], [-3.39, -3.8, 39.21], [-1.81, -4.82, 39.21], [-6.29, -3.8, 38.32], [-4.71, -4.82, 38.33], [-2.52, -2.48, 36.52], [-0.94, -3.5, 36.52], [-5.42, -2.48, 35.63], [-3.84, -3.5, 35.63], [-3.39, -3.8, 33.83], [-1.81, -4.82, 33.82], [-6.29, -3.8, 32.94], [-4.71, -4.82, 32.94], [-2.51, -2.46, 31.1], [-0.93, -3.48, 31.09], [-5.38, -2.49, 30.19], [-3.84, -3.56, 30.22], [-3.48, -3.83, 28.39], [-1.88, -4.87, 28.32], [-0.92, -3.36, 27.38], [-4.87, -4.84, 27.3], [-5.04, -6.49, 44.35], [-3.56, -7.44, 44.55], [-2.25, -6.42, 43.78], [-6.47, -7.44, 43.71], [-4.25, -5.12, 41.86], [-2.68, -6.14, 41.9], [-1.37, -5.11, 41.02], [-5.59, -6.13, 41.02], [-5.13, -6.43, 39.21], [-3.55, -7.45, 39.21], [-2.23, -6.43, 38.32], [-6.45, -7.45, 38.33], [-4.26, -5.11, 36.52], [-2.68, -6.13, 36.52], [-1.36, -5.11, 35.63], [-5.58, -6.14, 35.63], [-5.13, -6.43, 33.83], [-3.55, -7.45, 33.82], [-2.23, -6.43, 32.94], [-6.45, -7.45, 32.94], [-4.3, -5.1, 31.15], [-2.71, -6.11, 31.14], [-1.43, -5.06, 30.21], [-5.66, -6.1, 30.25], [-5.31, -6.37, 28.45], [-3.72, -7.41, 28.57], [-2.37, -6.51, 27.71], [-6.61, -7.54, 27.71], [-6.78, -9.12, 44.35], [-5.3, -10.07, 44.55], [-3.99, -9.05, 43.78], [-2.41, -10.07, 43.71], [-6.0, -7.75, 41.86], [-4.42, -8.77, 41.9], [-3.11, -7.74, 41.02], [-7.33, -8.76, 41.02], [-6.87, -9.06, 39.21], [-5.29, -10.08, 39.21], [-3.97, -9.06, 38.32], [-2.39, -10.08, 38.33], [-6.0, -7.75, 36.52], [-4.42, -8.77, 36.52], [-3.1, -7.74, 35.63], [-7.32, -8.77, 35.63], [-6.87, -9.06, 33.83], [-5.29, -10.08, 33.82], [-3.97, -9.06, 32.94], [-2.39, -10.08, 32.94], [-6.04, -7.72, 31.16], [-4.47, -8.78, 31.16], [-3.16, -7.72, 30.34], [-7.4, -8.74, 30.38], [-6.94, -9.08, 28.66], [-5.43, -10.15, 28.64], [-4.16, -9.09, 27.92], [-2.46, -9.88, 27.6], [-2.72, -11.76, 44.35], [-7.05, -12.71, 44.55], [-5.73, -11.68, 43.78], [-4.15, -12.7, 43.71], [-7.74, -10.38, 41.86], [-6.16, -11.4, 41.9], [-4.85, -10.37, 41.02], [-3.27, -11.4, 41.02], [-2.81, -11.69, 39.21], [-7.03, -12.71, 39.21], [-5.71, -11.69, 38.32], [-4.13, -12.71, 38.33], [-7.75, -10.38, 36.52], [-6.16, -11.4, 36.52], [-4.84, -10.38, 35.63], [-3.26, -11.4, 35.63], [-2.81, -11.69, 33.83], [-7.03, -12.71, 33.82], [-5.71, -11.69, 32.94], [-4.13, -12.71, 32.94], [-7.73, -10.41, 31.17], [-6.16, -11.45, 31.14], [-4.8, -10.44, 30.36], [-3.18, -11.39, 30.17], [-2.71, -11.74, 28.26], [-6.96, -12.8, 28.24], [-5.54, -11.76, 27.8], [-4.06, -12.65, 27.5], [-1.56, -1.23, 44.35], [-5.89, -2.18, 44.55], [-4.57, -1.15, 43.78], [-2.99, -2.17, 43.71], [-3.67, -13.01, 41.86], [-5.0, -0.87, 41.9], [-6.59, -13.0, 41.02], [-2.1, -0.87, 41.02], [-1.65, -1.17, 39.21], [-5.87, -2.19, 39.21], [-4.55, -1.17, 38.32], [-2.97, -2.19, 38.33], [-3.68, -13.01, 36.52], [-5.0, -0.87, 36.52], [-6.58, -13.01, 35.63], [-2.1, -0.87, 35.63], [-1.65, -1.17, 33.83], [-5.87, -2.19, 33.82], [-4.55, -1.17, 32.94], [-2.97, -2.19, 32.94], [-3.63, -13.01, 31.13], [-4.96, -0.88, 31.1], [-6.55, -13.05, 30.19], [-2.02, -0.84, 30.23], [-1.41, -1.07, 28.42], [-5.62, -2.16, 28.32], [-4.12, -1.41, 27.32], [-2.59, -2.34, 27.78]], "relaxed_positions_A": [[-3.63, -4.47, 6.65], [-5.08, -4.86, 7.23], [-5.08, -6.8, 7.51], [-3.63, -7.54, 7.93], [-5.08, -10.96, 7.95], [-3.63, -10.64, 8.63], [-3.63, -8.8, 8.99], [-5.08, -4.52, 9.07], [-5.08, -3.11, 9.92], [-3.63, -2.22, 10.12], [-3.63, -11.15, 10.38], [-5.08, -5.6, 10.37], [-3.63, -6.5, 10.49], [-3.63, -8.28, 10.59], [-5.08, -11.58, 11.18], [-5.08, -0.18, 11.4], [-3.63, -1.07, 11.47], [-5.08, -8.62, 11.44], [-5.08, -4.29, 11.66], [-3.63, -3.87, 12.62], [-3.63, -2.19, 12.81], [-5.08, -10.97, 12.81], [-5.08, -9.25, 13.03], [-3.63, -8.75, 13.83], [-3.63, -4.61, 14.18], [-5.08, -12.01, 14.19], [-3.63, -12.96, 14.22], [-3.63, -1.52, 14.4], [-5.08, -5.06, 15.02], [-5.08, -6.78, 15.2], [-3.63, -7.73, 15.23], [-5.08, -1.97, 15.24], [-5.08, -10.99, 15.59], [-3.63, -10.49, 16.39], [-3.63, -8.77, 16.61], [-5.08, -4.39, 16.61], [-5.08, -2.67, 16.82], [-3.63, -2.17, 17.63], [-3.63, -11.19, 17.98], [-5.08, -5.43, 17.99], [-3.63, -6.38, 18.02], [-3.63, -8.1, 18.2], [-5.08, -11.64, 18.82], [-5.08, -0.2, 19.0], [-3.63, -1.15, 19.03], [-5.08, -8.55, 19.04], [-5.08, -4.41, 19.39], [-3.63, -3.91, 20.19], [-3.65, -2.2, 20.43], [-5.09, -10.97, 20.42], [-5.09, -9.26, 20.61], [-3.6, -8.75, 21.37], [-3.63, -4.62, 21.76], [-5.1, -12.06, 21.79], [-3.64, -13.0, 21.79], [-3.68, -1.57, 22.08], [-5.06, -5.02, 22.67], [-5.05, -6.76, 22.71], [-3.6, -7.62, 22.67], [-5.15, -2.03, 22.9], [-5.07, -11.01, 23.18], [-3.59, -10.31, 23.43], [-3.53, -8.73, 23.92], [-4.97, -4.44, 24.28], [-5.17, -2.69, 24.56], [-3.8, -2.09, 25.35], [-4.9, -5.48, 25.68], [-3.3, -6.56, 25.7], [-3.46, -8.38, 25.55], [-4.84, -8.88, 26.25], [-6.53, -4.47, 6.65], [-2.18, -4.86, 7.23], [-2.18, -6.8, 7.51], [-6.53, -7.54, 7.93], [-7.98, -10.96, 7.95], [-6.53, -10.64, 8.63], [-6.53, -8.8, 8.99], [-2.18, -4.52, 9.07], [-2.18, -3.11, 9.92], [-0.72, -2.22, 10.12], [-6.53, -11.15, 10.38], [-2.18, -5.6, 10.37], [-6.53, -6.5, 10.49], [-6.53, -8.28, 10.59], [-7.98, -11.58, 11.18], [-2.18, -0.18, 11.4], [-0.73, -1.07, 11.47], [-2.18, -8.62, 11.44], [-2.18, -4.29, 11.66], [-6.53, -3.87, 12.62], [-0.73, -2.19, 12.81], [-7.98, -10.97, 12.81], [-2.18, -9.25, 13.03], [-6.53, -8.75, 13.83], [-6.53, -4.61, 14.18], [-7.98, -12.01, 14.19], [-6.53, -12.96, 14.22], [-0.73, -1.52, 14.4], [-2.18, -5.06, 15.02], [-2.18, -6.78, 15.2], [-6.53, -7.73, 15.23], [-2.18, -1.97, 15.24], [-7.98, -10.99, 15.59], [-6.53, -10.49, 16.39], [-6.53, -8.77, 16.61], [-2.18, -4.39, 16.61], [-2.18, -2.67, 16.82], [-0.73, -2.17, 17.63], [-6.53, -11.19, 17.98], [-2.18, -5.43, 17.99], [-6.53, -6.38, 18.02], [-6.53, -8.1, 18.2], [-7.98, -11.64, 18.82], [-2.18, -0.2, 19.0], [-0.73, -1.15, 19.03], [-2.18, -8.55, 19.04], [-2.18, -4.41, 19.39], [-6.53, -3.91, 20.19], [-0.76, -2.2, 20.42], [-7.98, -10.99, 20.42], [-2.14, -9.28, 20.6], [-6.53, -8.72, 21.42], [-6.5, -4.57, 21.78], [-7.98, -12.07, 21.81], [-6.54, -13.01, 21.82], [-0.78, -1.57, 22.05], [-2.16, -4.87, 22.57], [-2.11, -6.67, 22.99], [-6.44, -7.81, 22.91], [-2.22, -2.0, 22.94], [-7.94, -11.07, 23.22], [-6.49, -10.62, 24.35], [-6.51, -8.83, 24.24], [-2.23, -4.39, 24.19], [-2.3, -2.63, 24.65], [-0.81, -2.54, 25.48], [-1.97, -5.94, 24.78], [-6.31, -6.49, 25.37], [-6.39, -8.23, 25.98], [-2.14, -9.3, 26.23], [-3.33, -3.85, 44.29], [-1.85, -4.8, 44.49], [-6.35, -3.78, 43.72], [-4.76, -4.8, 43.65], [-2.54, -2.48, 41.8], [-0.97, -3.49, 41.84], [-5.47, -2.47, 40.96], [-3.88, -3.49, 40.96], [-3.42, -3.79, 39.15], [-1.84, -4.81, 39.15], [-6.33, -3.79, 38.26], [-4.74, -4.81, 38.27], [-2.55, -2.47, 36.46], [-0.97, -3.49, 36.46], [-5.46, -2.47, 35.57], [-3.87, -3.49, 35.57], [-3.42, -3.79, 33.77], [-1.84, -4.81, 33.76], [-6.33, -3.79, 32.87], [-4.74, -4.81, 32.88], [-2.55, -2.44, 31.03], [-0.96, -3.46, 31.03], [-5.42, -2.46, 30.11], [-3.88, -3.54, 30.17], [-3.5, -3.82, 28.33], [-1.9, -4.86, 28.27], [-0.97, -3.34, 27.32], [-4.88, -4.84, 27.27], [-5.07, -6.48, 44.29], [-3.6, -7.43, 44.49], [-2.28, -6.41, 43.72], [-6.5, -7.43, 43.65], [-4.29, -5.11, 41.8], [-2.71, -6.13, 41.84], [-1.4, -5.1, 40.96], [-5.62, -6.12, 40.96], [-5.17, -6.42, 39.15], [-3.58, -7.44, 39.15], [-2.26, -6.42, 38.26], [-6.49, -7.44, 38.27], [-4.29, -5.1, 36.46], [-2.71, -6.13, 36.46], [-1.39, -5.1, 35.57], [-5.61, -6.13, 35.57], [-5.17, -6.42, 33.77], [-3.58, -7.44, 33.76], [-2.26, -6.42, 32.87], [-6.49, -7.44, 32.88], [-4.33, -5.09, 31.08], [-2.74, -6.09, 31.09], [-1.46, -5.05, 30.15], [-5.69, -6.09, 30.21], [-5.33, -6.37, 28.4], [-3.74, -7.39, 28.54], [-2.4, -6.51, 27.64], [-6.64, -7.53, 27.68], [-6.81, -9.11, 44.29], [-5.34, -10.06, 44.49], [-4.02, -9.04, 43.72], [-2.44, -10.06, 43.65], [-6.03, -7.74, 41.8], [-4.45, -8.76, 41.84], [-3.14, -7.73, 40.96], [-7.36, -8.75, 40.96], [-6.91, -9.05, 39.15], [-5.32, -10.07, 39.15], [-4.0, -9.05, 38.26], [-2.42, -10.07, 38.27], [-6.04, -7.74, 36.46], [-4.45, -8.76, 36.46], [-3.13, -7.74, 35.57], [-7.36, -8.76, 35.57], [-6.91, -9.05, 33.77], [-5.32, -10.07, 33.76], [-4.0, -9.05, 32.87], [-2.42, -10.07, 32.88], [-6.06, -7.72, 31.1], [-4.5, -8.78, 31.09], [-3.19, -7.71, 30.3], [-7.43, -8.73, 30.34], [-6.97, -9.09, 28.62], [-5.48, -10.18, 28.56], [-4.18, -9.08, 27.92], [-2.5, -9.89, 27.6], [-2.75, -11.75, 44.29], [-7.08, -12.7, 44.49], [-5.77, -11.67, 43.72], [-4.18, -12.69, 43.65], [-7.77, -10.37, 41.8], [-6.19, -11.39, 41.84], [-4.88, -10.36, 40.96], [-3.3, -11.39, 40.96], [-2.84, -11.68, 39.15], [-7.07, -12.7, 39.15], [-5.75, -11.68, 38.26], [-4.16, -12.71, 38.27], [-7.78, -10.37, 36.46], [-6.19, -11.39, 36.46], [-4.87, -10.37, 35.57], [-3.29, -11.39, 35.57], [-2.84, -11.68, 33.77], [-7.07, -12.7, 33.76], [-5.75, -11.68, 32.87], [-4.16, -12.71, 32.88], [-7.76, -10.41, 31.1], [-6.2, -11.44, 31.08], [-4.85, -10.47, 30.26], [-3.21, -11.39, 30.1], [-2.77, -11.75, 28.17], [-7.0, -12.78, 28.15], [-5.66, -11.7, 27.42], [-4.14, -12.63, 27.42], [-1.59, -1.22, 44.29], [-5.92, -2.17, 44.49], [-4.6, -1.14, 43.72], [-3.02, -2.16, 43.65], [-3.71, -13.01, 41.8], [-5.03, -0.86, 41.84], [-6.63, -12.99, 40.96], [-2.14, -0.86, 40.96], [-1.68, -1.16, 39.15], [-5.9, -2.18, 39.15], [-4.58, -1.16, 38.26], [-3.0, -2.18, 38.27], [-3.71, -13.0, 36.46], [-5.03, -0.86, 36.46], [-6.62, -13.0, 35.57], [-2.13, -0.86, 35.57], [-1.68, -1.16, 33.77], [-5.9, -2.18, 33.76], [-4.58, -1.16, 32.87], [-3.0, -2.18, 32.88], [-3.66, -13.0, 31.06], [-4.98, -0.87, 31.03], [-6.57, -13.02, 30.07], [-2.06, -0.83, 30.16], [-1.47, -1.03, 28.34], [-5.67, -2.13, 28.26], [-4.16, -1.39, 27.25], [-2.63, -2.33, 27.73]], "largest_force_eV_per_A": 0.112}, "notes_on_the_results": {"warnings": ["Alone, the slab of Si₃N₄ carries a field, by which its bare levels were moved 0.16 eV.", "Alone, the slab of Si₃N₄ has states deep in its gap, as a face that isn't fully reconstructed does. Its bare levels, the dipole and the work may therefore be far from a real surface's, and so may the line-up where the crystals hardly bond."]}, "run_times": ["structure search with the learned potential PET-MAD and D3 (280 atoms): 914 s on 16 vCPUs (AMD EPYC).", "r²SCAN+rVV10 potentials and edges of a bulk crystal in our DFT code, 2 runs (4 to 14 atoms): 4 to 7 s each on 16 vCPUs (AMD EPYC).", "HSE06 band edges of a bulk crystal in our DFT code, 2 runs (4 to 14 atoms): 8 to 12 s each on 16 vCPUs (AMD EPYC, Intel Xeon).", "r²SCAN+rVV10 relaxation of a slab in our DFT code, 5 runs (140 to 280 atoms): 124 to 2,727 s each on 16 vCPUs (AMD EPYC, Intel Xeon).", "r²SCAN+rVV10 single point of a slab in our DFT code, 5 runs (140 to 280 atoms): 34 to 257 s each on 16 vCPUs (AMD EPYC)."]}